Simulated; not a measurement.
{"property": "how strain changes a point defect's energies", "host": "zinc-blende InP", "formula": "InP", "defect": "C on a site of P paired with C on a site of P", "symbol": "C_P–C_P", "method": "Plane-wave PAW DFT, in a supercell of 256 sites with one k-point away from Γ, Gaussian smearing of 0.01 eV and no symmetry, at 0 K and without vibrations, dispersion or spin–orbit coupling. Each charge starts from its own lowest site, structure and spin, which a search of many sites, rebonded shapes and random moves had found in r²SCAN and HSE06, without strain and with an older build. Other low shapes or spins were tried again here, and any that came lower was taken. HSE06 relaxed the atoms to 0.005 eV/Å without strain, and to 0.01 at each strain of the series. DD-r²SCAN and r²SCAN each moved the atoms again, without strain. Each method has its own lattice and elastic constants, and its cutoff's middle is 390 eV in HSE06, 450 eV in DD-r²SCAN and 450 eV in r²SCAN. DD-r²SCAN is a dielectric-dependent global hybrid on r²SCAN, whose 10.3% of exact exchange is the inverse of r²SCAN's optical permittivity. Each relaxed cell was searched for lower electronic states. A strained one starts from the unstrained structure and magnetic order, so another form may come lower under strain. Dipoles come from the stress less the perfect supercell's, averaged over the defect's own symmetry. Charged formation energies have Kumagai and Oba's correction, with r²SCAN's static permittivity and its slope in the strain. Their dipoles take the band edge's own slope, in place of the program's estimated offset.", "known_error": "Against measurements, and as a share of their mean size, HSE06 missed the volumes of 12 dopants in Si, Ge, GaAs and diamond by 20% on average, the pressure shifts of 16 levels in Si, Ge, GaAs and InP by 19%, and the traceless dipoles of 6 defects in Si and diamond by 26%, with every clear sign right. Most of those levels' shifts are largely the band's own. No other host was checked, and so no oxide or nitride.", "definitions": "Strain and stress are positive in tension. The conventional cell's a lies along x and its b in the plane of x and y, and tensors are listed as xx, yy, zz, yz, xz and xy. The elastic dipole is minus the formation energy's slope in the strain, with the atoms' chemical potentials fixed. The relaxation volume is that energy's slope in the pressure, where 1 Å³ is 6.24 meV/GPa. It's the crystal's change of volume at a fixed number of sites. An atom's listed neighbours are only its nearest, and may leave out bonds that are over about a tenth longer. A charged defect's values depend on where its electrons go, and have the Fermi level tied to the valence band's top unless they name the conduction band. Where a strain splits either edge, dipoles and slopes take its mean, while the series takes the highest valence state and the lowest conduction one. Under biaxial strain the crystal is a film on the named plane with a free face, and under uniaxial stress a bar along the named direction with free sides, both by linear elasticity. Slopes are for the printed orientation under each equivalent plane or direction. The series takes at each sign the one that lowers the energy most, as if the defect could turn. Each charge is oriented and turned by itself, so the difference of two charges' printed slopes needn't be a level's.", "notes": ["At the charge -2: In the search this pair lay above its separated parts at every Fermi level, so it isn't bound, and would last only while they can't move."], "host_crystal": {"space_group": "F-43m", "a_b_c_Å": {"HSE06": [5.902, 5.902, 5.902], "DD-r²SCAN": [5.892, 5.892, 5.892], "r²SCAN": [5.907, 5.907, 5.907]}, "volume_per_atom_Å3": {"HSE06": 25.7, "DD-r²SCAN": 25.57, "r²SCAN": 25.76}, "bulk_modulus_GPa": {"HSE06": 69, "DD-r²SCAN": 71, "r²SCAN": 68}, "elastic_constants_in_HSE06_GPa": {"C11": 100, "C12": 54, "C44": 47}, "band_gap_eV": {"HSE06": 1.36, "DD-r²SCAN": 1.53, "r²SCAN": 1.03}, "gap_under_pressure_meV_per_GPa": {"HSE06": 88.5, "DD-r²SCAN": 87.7, "r²SCAN": 85.5}, "dipole_to_add_per_unit_charge_for_the_conduction_band_in_HSE06_eV": [6.1, 6.1, 6.1, 0.0, 0.0, 0.0]}, "states": [{"charge": 2, "net_spin_μB": 0, "structure_in_HSE06": {"point_group_within_0.04_Å": "m", "in_words": "One C lies between the sites, with 1 C at 1.25 Å and 1 In at 2.30 Å. One C has 1 C at 1.25 Å and 1 In at 2.33 Å, and lies 0.33 Å from a site of P, which in the perfect crystal has 4 neighbours at a mean 2.56 Å. A site of P, which in the perfect crystal has 4 neighbours at a mean 2.56 Å, is empty, with 1 In at 1.91 Å, 1 In at 2.32 Å and 2 In at 2.94 Å from its middle. The host's other largest moves are In by 0.77 Å, In by 0.39 Å and In by 0.39 Å.", "nearest_atoms_Å": ["C -0.47 -0.10 0.47", "C -1.35 0.06 1.36", "In 0.90 -1.34 -0.90", "In 3.11 -1.43 -3.11", "In -2.65 -1.38 2.65", "In 0.13 1.70 -3.56", "In 3.56 1.70 -0.13"]}, "Bader_charges_and_volumes_in_HSE06": "C -0.55 e and 17.9 Å³; C -0.59 e and 16.7 Å³; the perfect host's In +0.99 e and 21.4 Å³; the perfect host's P -0.99 e and 30.0 Å³", "elastic_dipole_eV": {"HSE06": [-1.6, -1.6, -1.6, 1.4, 0.8, -1.4], "DD-r²SCAN": [-2.1, -2.1, -2.1, 1.4, 0.6, -1.4], "r²SCAN": [-2.1, -2.2, -2.1, 1.5, 0.5, -1.5]}, "relaxation_volume_Å3": {"HSE06": -3.7, "DD-r²SCAN": -4.7, "r²SCAN": -5.0}, "relaxation_volume_with_the_Fermi_level_at_the_conduction_band_Å3": {"HSE06": 24.7, "DD-r²SCAN": 23.4, "r²SCAN": 22.4}, "slopes_of_the_formation_energy": {"meV_per_%_of_biaxial_strain": {"(0 0 1), (0 1 0), (1 0 0)": {"HSE06": 15, "DD-r²SCAN": 19, "r²SCAN": 19}}, "meV_per_%_of_strain_under_uniaxial_stress": {"[1 1 0], [0 1 -1]": {"HSE06": 21, "DD-r²SCAN": 24, "r²SCAN": 25}, "[1 -1 0], [0 1 1]": {"HSE06": -6, "DD-r²SCAN": -5, "r²SCAN": -5}, "[1 0 -1]": {"HSE06": 15, "DD-r²SCAN": 16, "r²SCAN": 13}, "[1 0 1]": {"HSE06": 0, "DD-r²SCAN": 3, "r²SCAN": 4}}}}, {"charge": -2, "net_spin_μB": 0, "structure_in_HSE06": {"point_group_within_0.04_Å": "mm2", "in_words": "One C has 4 In at 2.22 to 2.27 Å, and lies on a site of P, which in the perfect crystal has 4 neighbours at a mean 2.56 Å. A second has the same distances. The host's other largest moves are In by 0.43 Å, In by 0.43 Å, In by 0.39 Å and In by 0.34 Å.", "nearest_atoms_Å": ["C 1.40 0.00 1.40", "C -1.40 0.00 -1.40", "In 2.73 -1.29 0.18", "In -0.18 -1.29 -2.73", "In 0.18 -1.29 2.73", "In 2.68 1.28 2.68", "In -2.68 1.28 -2.68", "In -2.73 -1.29 -0.18", "In 0.00 1.09 0.00"]}, "Bader_charges_and_volumes_in_HSE06": "C -1.39 e and 18.6 Å³; C -1.39 e and 18.6 Å³", "elastic_dipole_eV": {"HSE06": [-19.0, -18.2, -19.0, 0.0, -0.8, 0.0], "DD-r²SCAN": [-19.2, -18.4, -19.2, 0.0, -0.8, 0.0], "r²SCAN": [-18.6, -17.9, -18.6, 0.0, -0.8, 0.0]}, "relaxation_volume_Å3": {"HSE06": -43.4, "DD-r²SCAN": -42.6, "r²SCAN": -43.1}, "relaxation_volume_with_the_Fermi_level_at_the_conduction_band_Å3": {"HSE06": -71.8, "DD-r²SCAN": -70.7, "r²SCAN": -70.5}, "slopes_of_the_formation_energy": {"meV_per_%_of_biaxial_strain": {"(0 0 1), (1 0 0)": {"HSE06": 169, "DD-r²SCAN": 167, "r²SCAN": 162}, "(0 1 0)": {"HSE06": 185, "DD-r²SCAN": 183, "r²SCAN": 177}}, "meV_per_%_of_strain_under_uniaxial_stress": {"[1 1 0], [1 -1 0], [1 0 -1], [0 1 1], [0 1 -1]": {"HSE06": 83, "DD-r²SCAN": 82, "r²SCAN": 80}, "[1 0 1]": {"HSE06": 100, "DD-r²SCAN": 99, "r²SCAN": 96}}}}], "levels": [{"transition": "(+2/-2)", "above_the_valence_band_eV": {"HSE06": 0.8, "DD-r²SCAN": 0.76, "r²SCAN": 0.51}, "growth_of_its_distance_from_the_valence_band_meV_per_GPa": {"HSE06": -62, "DD-r²SCAN": -59, "r²SCAN": -60}, "growth_of_its_distance_from_the_conduction_band_meV_per_GPa": {"HSE06": 150, "DD-r²SCAN": 147, "r²SCAN": 145}}], "agreement_of_the_methods": "Each of the defect's volumes and slopes has 3 methods. Of the 13 that aren't close to zero, they agree on every sign, and their range is a median 4% of the largest size. They agree on the order of the charges' volumes.", "series_in_HSE06": {"hydrostatic_pressure": {"volume_change_%": [-1.5, 0.0, 1.5], "pressure_GPa": [1.08, 0.0, -1.0], "band_gap_eV": [1.456, 1.364, 1.272], "charge_+2": {"change_in_formation_energy_meV": [-33, 0, 15], "the_same_at_the_conduction_band_meV": [150, 0, -170], "mean_distance_from_C_to_its_1_nearest_C_Å": [1.254, 1.255, 1.256]}, "charge_-2": {"change_in_formation_energy_meV": [-289, 0, 274], "mean_distance_from_C_to_its_4_nearest_In_Å": [2.218, 2.229, 2.24]}, "(+2/-2)_above_the_valence_band_eV": [0.731, 0.795, 0.86]}, "biaxial_strain_on_(0 0 1)_unless_another_is_named": {"strain_%": [-2.0, -1.0, 0.0, 1.0, 2.0], "stress_GPa": [-2.05, -0.99, 0.0, 0.94, 1.82], "volume_change_per_unit_strain": 0.93, "band_gap_eV": [1.398, 1.384, 1.364, 1.24, 1.119], "rise_of_the_valence_top_beyond_its_mean_slope_meV": [75, 36, 0, 66, 127], "what_spin–orbit_coupling_would_add_to_that_rise_meV": [-3, -2, 0, -21, -28], "charge_+2": {"change_in_formation_energy_meV": [44, 38, 0, 129, 217], "the_same_at_the_conduction_band_meV": [111, 77, 0, -120, -274], "mean_distance_from_C_to_its_1_nearest_C_Å": [1.254, 1.254, 1.255, 1.256, 1.257]}, "charge_-2": {"plane": ["(0 1 0)", "(0 1 0)", null, "(0 0 1)", "(0 0 1)"], "change_in_formation_energy_meV": [-528, -259, 0, 36, 77], "mean_distance_from_C_to_its_4_nearest_In_Å": [2.214, 2.221, 2.229, 2.235, 2.242]}, "(+2/-2)_above_the_valence_band_eV": [0.652, 0.721, 0.795, 0.772, 0.76]}, "uniaxial_stress_along_[1 1 0]_unless_another_is_named": {"strain_%": [-1.0, 0.0, 1.0], "stress_GPa": [-0.97, 0.0, 0.94], "volume_change_per_unit_strain": 0.46, "band_gap_eV": [1.339, 1.364, 1.302], "rise_of_the_valence_top_beyond_its_mean_slope_meV": [51, 0, 32], "what_spin–orbit_coupling_would_add_to_that_rise_meV": [-18, 0, -8], "charge_+2": {"direction": ["[1 1 0]", null, "[1 -1 0]"], "change_in_formation_energy_meV": [75, 0, 49], "the_same_at_the_conduction_band_meV": [24, 0, -76], "mean_distance_from_C_to_its_1_nearest_C_Å": [1.255, 1.255, 1.256]}, "charge_-2": {"direction": ["[1 0 1]", null, "[1 0 -1]"], "change_in_formation_energy_meV": [-204, 0, 18], "mean_distance_from_C_to_its_4_nearest_In_Å": [2.224, 2.229, 2.232]}, "(+2/-2)_above_the_valence_band_eV": [0.725, 0.795, 0.787]}}, "run_times": ["r²SCAN relaxation and search for lower states of the perfect supercell, in the DFT code (256 atoms): 167 s on 32 vCPUs (AMD EPYC).", "r²SCAN relaxation, in the DFT code, 3 runs (256 atoms): 336 to 506 s each on 16 vCPUs (Intel Xeon 6975P-C).", "HSE06 relaxation and search for lower states of the perfect supercell, in the DFT code (256 atoms): 72 s on one H200.", "HSE06 relaxation and search for lower states, in the DFT code, 2 runs (256 atoms): 74 to 78 s each on one H100.", "HSE06 relaxations and searches for lower states under strain of the perfect supercell, in the DFT code, 6 runs (256 atoms): 112 to 225 s each on one H200.", "HSE06 relaxations and searches for lower states under strain, in the DFT code, 2 runs (256 atoms): 529 to 604 s each on one H100.", "HSE06 relaxations and searches for lower states under strain of the perfect supercell, in the DFT code (256 atoms): 220 s on one H100.", "DD-r²SCAN relaxation and search for lower states of the perfect supercell, in the DFT code (256 atoms): 83 s on one H200.", "DD-r²SCAN relaxation and search for lower states, in the DFT code, 2 runs (256 atoms): 96 to 102 s each on one H100.", "r²SCAN relaxation and search for lower states, in the DFT code, 2 runs (256 atoms): 321 to 342 s each on 32 vCPUs (AMD EPYC 9755, Intel Xeon 6975P-C)."]}